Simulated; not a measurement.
{"film": "amorphous In–Ga oxide (In:Ga = 1:1)", "defect": "one added O", "series": "Added O atoms in amorphous In–Ga oxide (In:Ga = 1:1), from site to site", "method": "Plane-wave PAW DFT in our DFT code, at the one k-point (¼, ¼, ¼) and at the film's own fixed lattice. r²SCAN found the structures, with the middle of a smooth cutoff at 330 eV in the searches and then at 540 eV. HSE06, DD-PBE0 and HISS are single points at those structures, at 510 eV. DD-PBE0 has 1/ε∞ = 0.275 of exact exchange, by the film's calculated ε∞, and HISS is a double range-separated hybrid. An even number of electrons was relaxed without spin, and then tested for a lower magnetic state in r²SCAN, but in the hybrids only at a peroxide's saddles with a narrow gap. \"HSE06, relaxed\" is no single point, but has each structure converged again in HSE06. At each charge DFT relaxed starting structures about the site. Where a first round of those gave a form of the wanted sort, with an even number of electrons, a learned potential proposed more. The lowest form of that sort was taken, which needn't be the lowest in the cell. Where hops were searched, it then settled, step by step, into any lower minimum that it reaches with its charge kept, either over less than 0.2 eV or, if that minimum is no hop away, by a way no higher than its lowest hop. The film wasn't annealed about it. At −2 the added O is an oxide ion like the rest, and is taken to be the one that is left over when all O are matched to the perfect film's sites by the least movement. At 0 two O are bonded, as a peroxide. The first starts lay within about 3.5 Å of the chosen O, and were followed wherever they relaxed to. The charge −1, which has one hole within 4.2 Å of the added O, was searched from their forms. A single hole counts as trapped if two atoms have at least 0.45 of its spin in r²SCAN, by Hirshfeld's moments. r²SCAN tends to spread a hole, and to distort the film too little about it. It may find none where a hybrid would, and the hybrids' single points may bind one too weakly. That, or a missed form, would make the correlation energy U too low. So a hole was also relaxed in HSE06 directly, with the metals pushed back from one O near the defect, and the spin set there. It began from r²SCAN's lowest minimum, or from the form with no hole, and r²SCAN's starts may include its result. In \"HSE06, relaxed\", levels and comparisons between sites take the lower of the two forms, unless that hole went over 4.2 Å away. Where it's over 0.1 eV the lower, those comparisons leave out the other methods' values that involve this charge, as a film's means always do. They leave out those values in every method where HSE06's hole didn't stay at the defect, and r²SCAN's lies over 0.2 eV above one that spread or went elsewhere. A hop moves the defect by over 1.5 Å, or changes which anions are bonded to each other. It keeps its charge all the way, and in r²SCAN has a barrier back of at least 0.15 eV. Ways on which the charge leaves for a band weren't aimed at, and don't count. An oxide ion often moves by pushing on the next, so any O within 3 Å of it may make that move. But where the spare's own place moves no more than 1.5 Å, it's called a rearrangement, and isn't ranked among the ion's hops. A peroxide's paths were searched without spin, so a lower one on which its two holes part would be missed. A hop's barrier is r²SCAN's highest saddle over the start, with no zero-point energy or correction for images. Where it has several, those within 0.1 eV of that one were tested too, and some lower ones, as where its prefactor is large. So was every saddle at which a peroxide's bond is over 1.6 Å long, or shared with a third O, as the hybrids raise those. Its rate adds the waiting time over any of them that lengthens the wait by a quarter or more in some method. An untested one may still be the slowest. A rate is along that one way, and counts no time in any minimum but the start. A hop's end may fall further. A single hop may be undone, so these aren't the activation energies of diffusion. Climbing-image nudged elastic bands (NEBs) ran towards the likeliest neighbouring minima. A saddle was sought at each hump, and any that converged was relaxed down both sides, until saddles, or NEBs with no hump, joined the two ends, or a few rounds had run. The lowest hops found are given, with each sort of end in turn. Rates are from harmonic transition-state theory with quantum modes and no thermal expansion, times Skodje and Truhlar's tunnelling factor for a parabolic barrier. A prefactor is one saddle's rate divided by exp(−barrier/kT), so it includes the zero-point energy, which the barrier leaves out. Every method's rate has r²SCAN's prefactor, in which any other mode within 15 cm⁻¹ of zero counts as 15. The modes are the whole cell's, at the lower cutoff. Structures and charges are r²SCAN's. A way that was still unjoined after a few rounds of NEBs was dropped, unless those put it under every joined hop, in which case more were run. In, Ga and Zn count as bonded to O, F or N within 2.65, 2.35 and 2.5 Å, and to Cl within 0.35 more. Two anions are bonded within 2.1 Å, or 2.3 with Cl. A metal's count of O leaves out an added O₂. Its bond to O is broken or made if it passes that length by 0.15 Å on both sides.", "film's_making": "The film is modelled by 8 cubic, periodic and stoichiometric cells of 180 atoms, with no surface and no hydrogen of their own. A learned potential cooled each from a melt, at 10 K/ps from 1,900 to 700 K, at no pressure. r²SCAN relaxed the cells to zero pressure, though a cube keeps a shear stress of about 1 GPa, and aged them: it put a vacancy (neutral, and +2) or a proton at each O, or a hydride beside each metal atom, relaxed, undid that and relaxed again, and kept any form that was over 0.04 eV lower with no O–O or metal–metal bond. A wider search can still find lower ones. A sputtered or ALD film isn't made so, and its structure may differ.", "known_errors": "At 14 sites of seven such defects in two compositions, r²SCAN's search was repeated with about twice the starts and paths. Two, of F and Cl in an O's place, found lower starts and hadn't ended. Of the others' 14 lowest barriers, eight stayed within 0.05 eV, and six fell, by 3 to 23%, so a lower hop is often missed. Converged again in cells four times as large, in r²SCAN at the lower cutoff, 13 barriers moved by 0.06 eV (root mean square; 4% of their mean), and one of them by about 20%. Another, which moves 26 atoms, didn't converge there. At the same structures, 94 r²SCAN barriers, none of them O₂'s, differed in VASP by 0.05 eV (root mean square; 4% of their mean), and the oxide ion's by 9%. Against the RPA at the same structures, 131 barriers of F, Cl, N₂ and the oxide ion differed by 8% in r²SCAN, 4% in HSE06, 5% in DD-PBE0 and 14% in HISS (root mean squares, over their mean of 1.3 eV). But 31 of a peroxide were on average 5% under the RPA's in r²SCAN, and 28% over it in HSE06, 33% in DD-PBE0 and 55% in HISS. These defects' prefactors weren't tested, and nor was the harmonic approximation.", "lab_check": "We know of no measured barrier or rate that is surely this defect's, so these values are unchecked.", "cell": {"atoms": "In36 Ga36 O108", "side_Å": 13.16, "film's_density_g/cm³": 6.02}, "site": "cell 8, site 73, an O that was chosen at random, apart from its cell's others", "charges": [{"charge": "−2", "start": {"it_is": "an oxide ion", "its_anions": [{"atom": "O", "its_metals_(and_how_many_O_each_has)": "Ga at 1.91 Å (5 O), Ga at 2.00 Å (5 O), In at 2.26 Å (6 O), In at 2.38 Å (6 O)", "Bader_charge_e": -1.32}]}, "other_charges'_lowest_forms,_with_electrons_at_the_conduction_edge": {"0": {"away_Å": 5.8, "over_this_start,_with_that_move_but_no_barrier_eV": {"r²SCAN": 1.98, "HSE06": 2.19, "DD-PBE0": 2.99, "HISS": 2.94, "HSE06, relaxed": 2.25}}, "−1": {"away_Å": 0.4, "over_this_start,_with_that_move_but_no_barrier_eV": {"r²SCAN": 1.23, "HSE06": 1.56, "DD-PBE0": 1.99, "HISS": 2.13, "HSE06, relaxed": 1.59}}}, "search": "22 relaxations at neighbouring places, 18 NEBs and 17 saddles, some of which may be the same", "hops": [{"hop": "the spare oxide ion moves on", "the_spare's_place_moves,_whichever_O_takes_it,_by_Å": 6.84, "saddles_on_the_way": 1, "film's_change": {"furthest_move": "O by 2.23 Å", "move_over_0.5_Å": "4 O and 1 Ga", "bonds_broken": "4 In–O and 3 Ga–O", "bonds_made": "3 In–O and 2 Ga–O"}, "saddle": {"its_unstable_mode_moves_most": "O", "moving_O's_metals": "Ga at 1.90 Å (5 O), In at 2.20 Å (6 O), In at 2.40 Å (6 O)", "atoms_within_3.5_Å_of_the_moving_O_xyz": "O 0.00 0.00 0.00; Ga -1.16 -1.47 0.29; In 1.89 -0.88 0.71; Ga -0.41 0.82 2.21; In -0.03 -0.22 -2.39; O -1.88 -0.34 1.73; O -1.67 -1.25 -1.56; O 2.33 1.10 0.48; O -0.25 2.56 -0.75; O 0.52 -2.61 0.44; O 0.82 -0.55 2.54; Ga 1.63 2.11 -0.96; In -2.18 2.05 0.08; O 1.78 0.90 -2.40", "imaginary_wavenumber_cm⁻¹": 130}, "end": {"it_is": "an oxide ion", "its_anions": [{"atom": "O", "its_metals_(and_how_many_O_each_has)": "Ga at 1.88 Å (5 O), In at 2.10 Å (6 O), In at 2.10 Å (6 O)", "Bader_charge_e": -1.31}]}, "end_over_the_start_eV": {"r²SCAN": 0.44, "HSE06": 0.35, "DD-PBE0": 0.34, "HISS": 0.27, "HSE06, relaxed": 0.33}, "barrier_eV": {"r²SCAN": 1.38, "HSE06": 1.39, "DD-PBE0": 1.4, "HISS": 1.45, "HSE06, relaxed": 1.38}, "barrier's_range_across_methods": {"eV": 0.08, "percent_of_their_mean": 5}, "zero-point_change_eV": -0.01, "rates": {"100 °C": {"prefactor_THz": 180.0, "log10_of_the_rate_per_second": {"r²SCAN": -4.4, "HSE06": -4.5, "DD-PBE0": -4.7, "HISS": -5.4, "HSE06, relaxed": -4.3}, "range_in_decades": 1.0}, "250 °C": {"prefactor_THz": 200.0, "log10_of_the_rate_per_second": {"r²SCAN": 1.0, "HSE06": 0.9, "DD-PBE0": 0.8, "HISS": 0.3, "HSE06, relaxed": 1.0}, "range_in_decades": 0.7}, "400 °C": {"prefactor_THz": 210.0, "log10_of_the_rate_per_second": {"r²SCAN": 4.0, "HSE06": 3.9, "DD-PBE0": 3.8, "HISS": 3.4, "HSE06, relaxed": 4.0}, "range_in_decades": 0.6}}}, {"hop": "the spare oxide ion moves on", "the_spare's_place_moves,_whichever_O_takes_it,_by_Å": 5.91, "saddles_on_the_way": 2, "film's_change": {"furthest_move": "O by 2.61 Å", "move_over_0.5_Å": "4 O", "bonds_broken": "3 In–O and 4 Ga–O", "bonds_made": "3 In–O and 3 Ga–O"}, "saddle": {"its_unstable_mode_moves_most": "O", "moving_O's_metals": "Ga at 1.76 Å (4 O), In at 2.01 Å (5 O)", "atoms_within_3.5_Å_of_the_moving_O_xyz": "O 0.00 0.00 0.00; Ga 1.36 -0.70 -0.88; In -0.23 1.83 0.81; O -2.16 0.97 1.28; O 1.34 0.44 -2.39; O 0.30 -2.39 1.43; O 1.99 2.10 0.78; O 1.35 -2.48 -1.25; O 3.11 -0.31 -0.28; Ga -0.34 0.56 -3.11; O -1.99 -2.58 0.22; In -3.09 0.91 -0.56; O -2.01 1.08 -2.38; Ga 1.09 -1.48 2.82; Ga 3.13 0.74 1.27; Ga -1.46 -2.50 1.96", "imaginary_wavenumber_cm⁻¹": 65}, "end": {"it_is": "an oxide ion", "its_anions": [{"atom": "O", "its_metals_(and_how_many_O_each_has)": "Ga at 1.97 Å (5 O), In at 2.25 Å (7 O), In at 2.28 Å (6 O), In at 2.35 Å (6 O)", "Bader_charge_e": -1.32}]}, "end_over_the_start_eV": {"r²SCAN": 1.07, "HSE06": 1.05, "DD-PBE0": 1.04, "HISS": 1.02, "HSE06, relaxed": 1.02}, "barrier_eV": {"r²SCAN": 1.45, "HSE06": 1.42, "DD-PBE0": 1.42, "HSE06, relaxed": 1.41}, "barrier's_range_across_methods": {"eV": 0.08, "percent_of_their_mean": 6}, "zero-point_change_eV": 0.02, "other_saddles_that_slow_it": [{"over_r²SCAN's_highest_eV": {"r²SCAN": -0.08, "HSE06": 0.03, "DD-PBE0": 0.06, "HISS": 0.24}, "imaginary_wavenumber_cm⁻¹": 124, "zero-point_change_eV": -0.05, "prefactor_THz": {"100 °C": 19.0, "250 °C": 15.0, "400 °C": 14.0}}], "rates": {"100 °C": {"prefactor_THz": 3.2, "log10_of_the_rate_per_second": {"r²SCAN": -7.1, "HSE06": -6.8, "DD-PBE0": -7.0, "HISS": -8.5, "HSE06, relaxed": -6.7}, "range_in_decades": 1.8}, "250 °C": {"prefactor_THz": 3.8, "log10_of_the_rate_per_second": {"r²SCAN": -1.4, "HSE06": -1.2, "DD-PBE0": -1.4, "HISS": -2.4, "HSE06, relaxed": -1.2}, "range_in_decades": 1.2}, "400 °C": {"prefactor_THz": 4.1, "log10_of_the_rate_per_second": {"r²SCAN": 1.7, "HSE06": 1.8, "DD-PBE0": 1.7, "HISS": 1.0, "HSE06, relaxed": 1.9}, "range_in_decades": 0.8}}, "notes": ["Its rates count the other saddle given too, while the barrier and the prefactor beside them are those of r²SCAN's highest alone. A height over it is from single points at both saddles, as the search left them, with spin tested only at a narrow gap. Relaxed HSE06 takes HSE06's."]}], "barriers_of_the_other_hops_that_were_found,_in_r²SCAN_at_the_lower_cutoff_eV": [1.77, 1.84, 1.99, 2.17, 2.44, 2.51], "notes": ["In r²SCAN, another charge's lowest form lies under the top of every hop that was found, so it may sooner change its charge. Doing so in place may take more."]}, {"charge": "0", "start": {"it_is": "a peroxide ion", "bonds": ["O–O at 1.465 Å"], "its_anions": [{"atom": "O", "its_metals_(and_how_many_O_each_has)": "In at 2.26 Å (6 O), In at 2.31 Å (6 O), In at 2.41 Å (6 O)", "Bader_charge_e": -0.72}, {"atom": "O", "its_metals_(and_how_many_O_each_has)": "In at 2.16 Å (5 O), In at 2.30 Å (6 O)", "Bader_charge_e": -0.71}]}, "other_charges'_lowest_forms,_with_electrons_at_the_conduction_edge": {"−1": {"away_Å": 5.9, "over_this_start,_with_that_move_but_no_barrier_eV": {"r²SCAN": -0.75, "HSE06": -0.63, "DD-PBE0": -1.0, "HISS": -0.81, "HSE06, relaxed": -0.66}}, "−2": {"away_Å": 5.8, "over_this_start,_with_that_move_but_no_barrier_eV": {"r²SCAN": -1.98, "HSE06": -2.19, "DD-PBE0": -2.99, "HISS": -2.94, "HSE06, relaxed": -2.25}}}, "search": "39 relaxations at neighbouring places, 30 NEBs and 41 saddles, some of which may be the same", "hops": [{"hop": "the O–O bond passes to another pair of O", "saddles_on_the_way": 3, "film's_change": {"furthest_move": "O by 2.18 Å", "move_over_0.5_Å": "4 O and 1 In", "bonds_broken": "3 In–O and 1 Ga–O", "bonds_made": "3 In–O and 1 Ga–O"}, "saddle": {"its_unstable_mode_moves_most": "O", "bonds": ["O–O at 1.796 Å", "O–O at 2.051 Å"], "its_anions": [{"atom": "O", "its_metals_(and_how_many_O_each_has)": "In at 2.22 Å (6 O), In at 2.28 Å (6 O), In at 2.30 Å (7 O)", "Bader_charge_e": -0.68}, {"atom": "O", "its_metals_(and_how_many_O_each_has)": "Ga at 1.94 Å (5 O), In at 2.21 Å (6 O), In at 2.32 Å (7 O)", "Bader_charge_e": -0.97}, {"atom": "O", "its_metals_(and_how_many_O_each_has)": "In at 2.10 Å (5 O), In at 2.10 Å (6 O), Ga at 2.23 Å (5 O), In at 2.61 Å (6 O)", "Bader_charge_e": -1.14}], "moving_O's_metals": "In at 2.22 Å (6 O), In at 2.28 Å (6 O), In at 2.30 Å (7 O)", "imaginary_wavenumber_cm⁻¹": 314}, "end": {"it_is": "a peroxide ion", "bonds": ["O–O at 1.483 Å"], "its_anions": [{"atom": "O", "its_metals_(and_how_many_O_each_has)": "Ga at 1.88 Å (4 O), In at 2.17 Å (6 O)", "Bader_charge_e": -0.7}, {"atom": "O", "its_metals_(and_how_many_O_each_has)": "In at 2.15 Å (6 O), In at 2.28 Å (6 O), In at 2.50 Å (6 O)", "Bader_charge_e": -0.7}]}, "end_over_the_start_eV": {"r²SCAN": 0.36, "HSE06": 0.31, "DD-PBE0": 0.3, "HISS": 0.3, "HSE06, relaxed": 0.31}, "barrier_eV": {"r²SCAN": 1.14, "HSE06": 1.46, "DD-PBE0": 1.51, "HISS": 1.78, "HSE06, relaxed": 1.46}, "barrier's_range_across_methods": {"eV": 0.64, "percent_of_their_mean": 44}, "zero-point_change_eV": -0.05, "rates": {"100 °C": {"prefactor_THz": 22.0, "log10_of_the_rate_per_second": {"r²SCAN": -2.0, "HSE06": -6.4, "DD-PBE0": -7.1, "HISS": -10.7, "HSE06, relaxed": -6.4}, "range_in_decades": 8.7}, "250 °C": {"prefactor_THz": 17.0, "log10_of_the_rate_per_second": {"r²SCAN": 2.3, "HSE06": -0.9, "DD-PBE0": -1.4, "HISS": -3.9, "HSE06, relaxed": -0.9}, "range_in_decades": 6.2}, "400 °C": {"prefactor_THz": 15.0, "log10_of_the_rate_per_second": {"r²SCAN": 4.7, "HSE06": 2.2, "DD-PBE0": 1.8, "HISS": -0.1, "HSE06, relaxed": 2.2}, "range_in_decades": 4.8}}}], "barriers_of_the_other_hops_that_were_found,_in_r²SCAN_at_the_lower_cutoff_eV": [1.31, 1.44, 1.47, 1.64, 1.82, 1.88, 2.23], "notes": ["While its hops were searched, it settled 0.05 eV under the first search's lowest form, in r²SCAN, and they start from there.", "In r²SCAN, HSE06, DD-PBE0, HISS and relaxed HSE06, another charge's lowest form lies under the top of every hop that was found, so it may sooner change its charge in a film that has free electrons. Doing so in place may take more."]}], "note_on_the_runs": "A run of rough relaxations has up to four, with the time of all and the steps of the longest.", "run_times": ["rough r²SCAN relaxations of a search, in our DFT code, 24 runs (181 atoms): 401 to 1,742 s each on 4 vCPUs (AMD EPYC, Intel Xeon).", "rough r²SCAN bands, with their saddles and descents, in our DFT code, 48 runs (181 atoms): 217 to 5,899 s each on 4 vCPUs (AMD EPYC, AMD EPYC 9755, Intel Xeon).", "r²SCAN saddle search and single point, in our DFT code, 3 runs (181 atoms): 240 to 899 s each on 8 vCPUs (AMD EPYC, Intel Xeon).", "single points in HSE06, DD-PBE0, HISS, with the search for lower states, in our DFT code, 4 runs (181 atoms): 741 to 3,023 s each on 16 vCPUs (AMD EPYC, Intel Xeon).", "HSE06 saddle search and single point, in our DFT code, 2 runs (181 atoms): 932 to 1,255 s each on 16 vCPUs (AMD EPYC, Intel Xeon).", "r²SCAN relaxation and single point, in our DFT code, 3 runs (181 atoms): 210 to 338 s each on 8 vCPUs (AMD EPYC, Intel Xeon).", "HSE06 relaxation and single point, in our DFT code, 2 runs (181 atoms): 630 to 670 s each on 16 vCPUs (AMD EPYC, Intel Xeon).", "the whole cell's rough r²SCAN force constants, by finite differences, in our DFT code, 2 runs (181 atoms): 188 to 220 s each on one H100.", "the whole cell's rough r²SCAN force constants, by finite differences, in our DFT code, 4 runs (181 atoms): 12,812 to 15,157 s each on 4 vCPUs (AMD EPYC).", "single points in HSE06, DD-PBE0, HISS, with the search for lower states, in our DFT code, 2 runs (181 atoms): 43 to 55 s each on one H100.", "HSE06 saddle search and single point, in our DFT code (181 atoms): 33 s on one H100.", "HSE06 relaxation and single point, in our DFT code (181 atoms): 28 s on one H100.", "single points in r²SCAN, HSE06, DD-PBE0, HISS, with the search for lower states, in our DFT code, 2 runs (181 atoms): 41 s each on one H100."]}